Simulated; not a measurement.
{"material": "Pn-3m SiC₂N₄(100) on P4₂/mnm ZnSb₂O₆(100)", "family": "junctions of semiconductors and insulators", "design": {"substrate": "ZnSb2O6", "film": "SiC2N4", "fit": 1}, "method": "One abrupt interface between two stoichiometric slabs in vacuum, at 0 K, with the film strained to the substrate. Indices are on the axes of each space group's standard setting. Each crystal was relaxed beforehand in r²SCAN+rVV10 in VASP. The learned potential PET-MAD ranked its faces and endings, and with D3 chose the arrangement, and but for magnetic metals and some other magnets set the film's thinning and inner displacements and each slab's far face, which DFT holds as they are. r²SCAN+rVV10 in our DFT code (PAW, 480 eV, dipole correction) relaxed up to 6 Å on each side of the interface, and the same atoms of each slab alone, for up to three pairs of endings. The values are those of the pair with the highest work of separation less the cost of its two cuts, which is the potential's less what the bare slabs gain in DFT. That pair's bare film is then compared, by its shape, with a table, made once beforehand, of the substrates that this library's calculations relaxed for the same cut of its face. Here the most like of them lies clearly above the lowest in a cell that tiles this one, of those with no more paired anions. So the film is also started from that lowest slab, strained to fit, and relaxed and run in the same way as the search's. It ends 0.46 J/m² lower, so the work of separation, the film's bare levels and the dipole are that film's. The field that carries the film's band edges to the interface in the joined cell is still fitted with the search's own film. Band edges are those of the unstrained bulk crystals in HSE06, plus any spin–orbit shift, lined up by the atoms' potentials in each slab's middle, and followed to the interface along any field there. The spin–orbit shifts of ZnSb₂O₆ are from r²SCAN in VASP.", "check_against_measurements": {"summary": "The valence offsets were compared with published measurements on 103 pairs, whatever face was measured, and the conduction offsets on 40, many of them derived from measured gaps. They were 0.91 and 0.93 eV off (root mean square). Half of the valence offsets were within 0.38 eV, but 19 missed by over 1 eV, and the worst by 3.9 eV. Sorted afterwards, those with a face that is said to be made neutral by a partly filled plane, or with a warning of a field, did no better than predicting no change, and those with a gap of over 6 eV were about 1.2 eV off. The work and the dipole are unchecked. About a fifth of the library was added after this comparison: most of its magnets, ordered alloys and semimetals, every crystal of over 24 atoms, and those with Pr, Nd or a noble gas.", "properties": {"valence offset": {"bar": "missed, with a mean error in a change of 0.92 eV, against a bar of 0.35 and 1.76 for predicting no change", "least_change_taken_as_resolved": "0.95 eV"}, "conduction offset": {"bar": "missed, with a mean error in a change of 0.70 eV, against a bar of 0.35 and 1.42 for predicting no change", "least_change_taken_as_resolved": "0.95 eV"}}}, "warnings": ["Nothing tests how far the two crystals would react in time, or whether this interface could be grown. Other faces, endings or oxygen contents can give very different values."], "caution": "Some of these results are doubtful; see the notes after them.", "substrate": {"formula": "ZnSb2O6", "space_group": "P4_2/mnm", "lattice_lengths_A": [4.668, 4.668, 9.299], "face": "(100)", "cells_in_the_ending": 1, "outer_planes_before_relaxing": "O₃, ZnSb₂ at 0.9 Å, O₃ at 1.8 Å, O₃ at 2.3 Å", "on_the_relaxed_bare_face": "each element's outermost atom lies at a depth of 0.0 Å for O, 0.8 Å for Zn and 1.1 Å for Sb", "hse06_gap_eV": 2.81, "r2scan_rvv10_gap_without_spin_orbit_coupling_eV": 1.65, "spin_orbit_coupling_included": true, "bare_ionisation_energy_eV": 9.42, "bare_electron_affinity_eV": 6.61}, "film": {"formula": "SiC2N4", "space_group": "Pn-3m", "lattice_lengths_A": [6.639, 6.639, 6.639], "face": "(100)", "cells_in_the_ending": 1, "outer_planes_before_relaxing": "N, C at 0.7 Å, N at 1.4 Å, Si at 2.4 Å (the cut goes through a plane of N₂, and leaves it partly filled, with N)", "on_the_relaxed_bare_face": "each element's outermost atom lies at a depth of 0.0 Å for N, 0.0 Å for C and 0.9 Å for Si", "note": "The lattice lengths are the unstrained crystal's, and the bare levels the strained film's.", "hse06_gap_eV": 5.56, "r2scan_rvv10_gap_without_spin_orbit_coupling_eV": 4.79, "spin_orbit_coupling_included": false, "bare_ionisation_energy_eV": 7.49, "bare_electron_affinity_eV": 1.92}, "fit": "2 cells of SiC₂N₄(100) on 2 of ZnSb₂O₆(100), with [01-1] along [001], in 86.8 Å² and 228 atoms; the film is strained by −0.6% and −1.0% in the plane and −0.8% along its normal", "values": {"valence_offset_eV": null, "conduction_offset_eV": null, "work_of_separation_J_per_m2": 0.98, "shortest_distance_across_A": 1.65, "interface_dipole_eV": null, "alignment": null}, "standard_errors": {}, "definitions": {"valence_offset_eV": "The film's valence edge less the substrate's.", "conduction_offset_eV": "The film's conduction edge less the substrate's.", "work_of_separation_J_per_m2": "The energy to part the interface into two relaxed slabs, with the film still strained.", "shortest_distance_across_A": "The shortest distance between an atom of the substrate and one of the film.", "interface_dipole_eV": "How far joining raises the film's levels against the substrate's, from where a common vacuum level puts them."}, "search": ["the learned potential PET-MAD, with D3's dispersion, relaxed 32 placings, and has a work of separation of 1.50 J/m² for this one, against its own bare slabs", "ZnSb₂O₆ ends, before relaxing and in one cell of its face, in O₃, ZnSb₂ at 0.9 Å, O₃ at 1.8 Å, O₃ at 2.3 Å", "SiC₂N₄ ends, before relaxing and in one cell of its face, in N, C at 0.7 Å, N at 1.4 Å, Si at 2.4 Å (the cut goes through a plane of N₂, and leaves it partly filled, with N)"], "other_endings": [], "bonding": "shortest distance across 1.65 Å (Si–O, the film's atom first); contacts within 1.17 times their covalent radii and 0.7 Å of both atoms' shortest: Si–O 2.3 per nm² at 1.65 Å, N–Sb 2.3 per nm² at 2.05–2.07 Å", "structure": {"cell_A": [[0.0, 9.299, 0.0], [-9.335, 0.0, 0.0], [0.0, 0.0, 50.4]], "symbols": "O O O Zn Sb Sb O O O O O O Zn Sb Sb O O O O O O Zn Sb Sb O O O O O O Zn Sb Sb O O O O O O Zn Sb Sb O O O O O O Zn Sb Sb O O O O O O Zn Sb Sb O O O O O O Zn Sb Sb O O O O O O Zn Sb Sb O O O O O O Zn Sb Sb O O O O O O Zn Sb Sb O O O O O O Zn Sb Sb O O O O O O Zn Sb Sb O O O O O O Zn Sb Sb O O O O O O Zn Sb Sb O O O O O O Zn Sb Sb O O O N C N Si N N C C N N Si N N C C N N Si N N C C N N Si N N C C N N Si N N C C N N Si N C N N C N Si N N C C N N Si N N C C N N Si N N C C N N Si N N C C N N Si N N C C N N Si N C N", "substrate_atoms": 144, "positions_from_the_learned_potential_A": [[-1.72, 6.35, 6.88], [-1.72, 2.95, 6.88], [-1.56, 0.0, 7.04], [-2.1, 4.65, 7.72], [-2.28, 1.57, 8.03], [-2.28, 7.73, 8.03], [-3.38, 9.3, 8.74], [-3.43, 3.0, 8.82], [-3.43, 6.3, 8.82], [-1.0, 7.72, 9.49], [-1.0, 1.58, 9.49], [-0.96, 4.65, 9.45], [-4.64, 0.0, 10.38], [-4.68, 6.2, 10.33], [-4.68, 3.1, 10.33], [-3.78, 4.65, 11.2], [-3.72, 1.61, 11.25], [-3.72, 7.69, 11.25], [-1.4, 6.25, 11.76], [-1.4, 3.05, 11.76], [-1.44, 0.0, 11.8], [-2.33, 4.65, 12.68], [-2.33, 1.56, 12.68], [-2.33, 7.74, 12.68], [-3.22, 0.0, 13.56], [-3.26, 3.04, 13.61], [-3.26, 6.26, 13.61], [-0.93, 7.69, 14.08], [-0.93, 1.61, 14.08], [-0.88, 4.65, 14.13], [-4.67, 0.0, 15.01], [-4.67, 6.21, 15.01], [-4.67, 3.09, 15.01], [-3.78, 4.65, 15.9], [-3.74, 1.61, 15.94], [-3.74, 7.69, 15.94], [-1.4, 6.26, 16.42], [-1.4, 3.04, 16.42], [-1.45, 0.0, 16.46], [-2.33, 4.65, 17.35], [-2.33, 1.56, 17.35], [-2.33, 7.74, 17.35], [-3.22, 0.0, 18.23], [-3.26, 3.04, 18.28], [-3.26, 6.26, 18.28], [-0.93, 7.69, 18.75], [-0.93, 1.61, 18.75], [-0.88, 4.65, 18.8], [-4.67, 0.0, 19.68], [-4.67, 6.21, 19.68], [-4.67, 3.09, 19.68], [-3.78, 4.65, 20.57], [-3.73, 1.61, 20.64], [-3.76, 7.7, 20.62], [-1.44, 6.25, 21.07], [-1.36, 3.03, 21.14], [-1.44, 9.27, 21.16], [-2.31, 4.66, 22.02], [-2.3, 1.54, 22.03], [-2.39, 7.7, 22.03], [-3.22, 0.01, 22.93], [-3.21, 3.05, 22.95], [-3.36, 6.22, 22.98], [-1.04, 7.6, 23.43], [-0.96, 1.56, 23.56], [-0.87, 4.68, 23.46], [-4.62, 0.11, 24.34], [-4.77, 6.22, 24.41], [-4.6, 3.09, 24.32], [-4.08, 4.64, 25.41], [-4.05, 1.63, 25.38], [-3.55, 7.47, 25.47], [-6.39, 6.35, 6.88], [-6.39, 2.95, 6.88], [-6.22, 0.0, 7.04], [-6.76, 4.65, 7.72], [-6.95, 1.57, 8.03], [-6.95, 7.73, 8.03], [-8.05, 9.3, 8.74], [-8.09, 3.0, 8.82], [-8.09, 6.3, 8.82], [-5.67, 7.72, 9.49], [-5.67, 1.58, 9.49], [-5.62, 4.65, 9.45], [-9.3, 0.0, 10.38], [-0.02, 6.2, 10.33], [-0.02, 3.1, 10.33], [-8.45, 4.65, 11.2], [-8.39, 1.61, 11.25], [-8.39, 7.69, 11.25], [-6.06, 6.25, 11.76], [-6.06, 3.05, 11.76], [-6.11, 0.0, 11.8], [-7.0, 4.65, 12.68], [-7.0, 1.56, 12.68], [-7.0, 7.74, 12.68], [-7.89, 0.0, 13.56], [-7.93, 3.04, 13.61], [-7.93, 6.26, 13.61], [-5.6, 7.69, 14.08], [-5.6, 1.61, 14.08], [-5.55, 4.65, 14.13], [0.0, 0.0, 15.01], [0.0, 6.21, 15.01], [0.0, 3.09, 15.01], [-8.45, 4.65, 15.9], [-8.41, 1.61, 15.94], [-8.41, 7.69, 15.94], [-6.07, 6.26, 16.42], [-6.07, 3.04, 16.42], [-6.12, 0.0, 16.46], [-7.0, 4.65, 17.35], [-7.0, 1.56, 17.35], [-7.0, 7.74, 17.35], [-7.89, 0.0, 18.23], [-7.93, 3.04, 18.28], [-7.93, 6.26, 18.28], [-5.6, 7.69, 18.75], [-5.6, 1.61, 18.75], [-5.55, 4.65, 18.8], [0.0, 0.0, 19.68], [0.0, 6.21, 19.68], [0.0, 3.09, 19.68], [-8.45, 4.65, 20.58], [-8.41, 1.59, 20.59], [-8.4, 7.69, 20.62], [-6.05, 6.26, 21.13], [-6.09, 3.06, 21.08], [-6.11, 0.03, 21.12], [-7.03, 4.66, 22.02], [-7.03, 1.58, 21.99], [-6.97, 7.77, 22.01], [-7.9, 9.3, 22.88], [-8.01, 3.03, 22.89], [-7.86, 6.31, 22.99], [-5.52, 7.82, 23.44], [-5.73, 1.67, 23.46], [-5.64, 4.62, 23.49], [-0.03, 9.2, 24.25], [-9.26, 6.19, 24.39], [-9.29, 3.11, 24.38], [-8.34, 4.63, 25.19], [-8.33, 1.59, 25.3], [-8.88, 7.73, 25.41], [-6.09, 2.6, 43.52], [-6.95, 3.28, 43.1], [-7.95, 3.98, 42.63], [-7.74, 5.34, 41.79], [-8.92, 6.16, 41.0], [-6.26, 6.06, 41.58], [-0.73, 6.31, 40.65], [-5.41, 6.53, 40.85], [-1.83, 6.53, 40.24], [-4.57, 7.02, 40.16], [-3.17, 6.76, 39.23], [-7.56, 3.48, 38.31], [-8.07, 0.73, 38.32], [-7.81, 4.43, 37.62], [-7.81, 9.08, 37.62], [-8.06, 5.39, 36.92], [-7.55, 8.14, 36.92], [-7.8, 6.76, 35.96], [-9.17, 7.0, 35.01], [-6.44, 6.5, 34.99], [-0.79, 6.75, 34.32], [-5.47, 6.76, 34.32], [-1.76, 6.48, 33.64], [-4.51, 7.01, 33.64], [-3.13, 6.76, 32.69], [-7.56, 3.48, 31.73], [-8.07, 0.73, 31.74], [-7.81, 4.43, 31.03], [-7.81, 9.08, 31.04], [-8.06, 5.39, 30.34], [-7.55, 8.14, 30.33], [-7.62, 6.73, 29.41], [-8.83, 7.0, 28.26], [-6.08, 6.43, 28.8], [-0.55, 7.46, 27.91], [-4.97, 6.38, 28.33], [-1.63, 7.9, 27.54], [-3.83, 6.29, 27.93], [-2.74, 6.86, 26.76], [-6.64, 9.02, 26.39], [-6.48, 7.85, 26.07], [-6.22, 6.69, 25.81], [-1.42, 7.25, 43.52], [-2.28, 7.93, 43.1], [-3.28, 8.63, 42.63], [-3.07, 0.69, 41.79], [-4.25, 1.51, 41.0], [-1.59, 1.41, 41.58], [-5.4, 1.66, 40.65], [-0.75, 1.88, 40.85], [-6.49, 1.89, 40.24], [-9.24, 2.37, 40.16], [-7.84, 2.11, 39.23], [-2.89, 8.13, 38.31], [-3.4, 5.38, 38.32], [-3.14, 9.08, 37.62], [-3.14, 4.43, 37.62], [-3.39, 0.74, 36.92], [-2.88, 3.49, 36.92], [-3.13, 2.11, 35.96], [-4.51, 2.35, 35.01], [-1.77, 1.85, 34.99], [-5.46, 2.1, 34.32], [-0.8, 2.11, 34.32], [-6.42, 1.83, 33.64], [-9.17, 2.36, 33.64], [-7.8, 2.11, 32.69], [-2.89, 8.13, 31.73], [-3.4, 5.38, 31.74], [-3.14, 9.08, 31.03], [-3.14, 4.43, 31.04], [-3.39, 0.74, 30.34], [-2.88, 3.49, 30.33], [-2.99, 2.09, 29.39], [-4.25, 2.32, 28.29], [-1.47, 1.83, 28.71], [-5.3, 2.27, 27.72], [-0.44, 1.43, 28.27], [-6.36, 2.32, 27.12], [-8.7, 1.01, 27.89], [-7.53, 1.16, 26.66], [-1.65, 5.63, 26.16], [-1.59, 4.4, 26.1], [-1.37, 3.22, 25.93]], "relaxed_positions_A": [[-1.72, 6.35, 6.88], [-1.72, 2.95, 6.88], [-1.56, 0.0, 7.04], [-2.1, 4.65, 7.72], [-2.28, 1.57, 8.03], [-2.28, 7.73, 8.03], [-3.38, 9.3, 8.74], [-3.43, 3.0, 8.82], [-3.43, 6.3, 8.82], [-1.0, 7.72, 9.49], [-1.0, 1.58, 9.49], [-0.96, 4.65, 9.45], [-4.64, 0.0, 10.38], [-4.68, 6.2, 10.33], [-4.68, 3.1, 10.33], [-3.78, 4.65, 11.2], [-3.72, 1.61, 11.25], [-3.72, 7.69, 11.25], [-1.4, 6.25, 11.76], [-1.4, 3.05, 11.76], [-1.44, 0.0, 11.8], [-2.33, 4.65, 12.68], [-2.33, 1.56, 12.68], [-2.33, 7.74, 12.68], [-3.22, 0.0, 13.56], [-3.26, 3.04, 13.61], [-3.26, 6.26, 13.61], [-0.93, 7.69, 14.08], [-0.93, 1.61, 14.08], [-0.88, 4.65, 14.13], [-4.67, 0.0, 15.01], [-4.67, 6.21, 15.01], [-4.67, 3.09, 15.01], [-3.78, 4.65, 15.9], [-3.74, 1.61, 15.94], [-3.74, 7.69, 15.94], [-1.4, 6.26, 16.42], [-1.4, 3.04, 16.42], [-1.45, 0.0, 16.46], [-2.33, 4.65, 17.35], [-2.33, 1.56, 17.35], [-2.33, 7.74, 17.35], [-3.22, 0.0, 18.23], [-3.26, 3.04, 18.28], [-3.26, 6.26, 18.28], [-0.93, 7.69, 18.75], [-0.93, 1.61, 18.75], [-0.88, 4.65, 18.8], [-4.67, 0.0, 19.68], [-4.67, 6.21, 19.68], [-4.67, 3.09, 19.68], [-3.78, 4.65, 20.56], [-3.73, 1.62, 20.63], [-3.76, 7.7, 20.61], [-1.44, 6.25, 21.05], [-1.37, 3.02, 21.12], [-1.45, 9.27, 21.16], [-2.32, 4.66, 22.01], [-2.3, 1.54, 22.03], [-2.39, 7.7, 22.03], [-3.21, 0.01, 22.92], [-3.22, 3.05, 22.94], [-3.36, 6.22, 22.97], [-1.03, 7.6, 23.4], [-0.95, 1.57, 23.54], [-0.86, 4.68, 23.44], [-4.62, 0.09, 24.34], [-4.77, 6.21, 24.4], [-4.6, 3.08, 24.31], [-4.07, 4.62, 25.39], [-4.03, 1.62, 25.35], [-3.54, 7.46, 25.45], [-6.39, 6.35, 6.88], [-6.39, 2.95, 6.88], [-6.22, 0.0, 7.04], [-6.76, 4.65, 7.72], [-6.95, 1.57, 8.03], [-6.95, 7.73, 8.03], [-8.05, 9.3, 8.74], [-8.09, 3.0, 8.82], [-8.09, 6.3, 8.82], [-5.67, 7.72, 9.49], [-5.67, 1.58, 9.49], [-5.62, 4.65, 9.45], [-9.3, 0.0, 10.38], [-0.02, 6.2, 10.33], [-0.02, 3.1, 10.33], [-8.45, 4.65, 11.2], [-8.39, 1.61, 11.25], [-8.39, 7.69, 11.25], [-6.06, 6.25, 11.76], [-6.06, 3.05, 11.76], [-6.11, 0.0, 11.8], [-7.0, 4.65, 12.68], [-7.0, 1.56, 12.68], [-7.0, 7.74, 12.68], [-7.89, 0.0, 13.56], [-7.93, 3.04, 13.61], [-7.93, 6.26, 13.61], [-5.6, 7.69, 14.08], [-5.6, 1.61, 14.08], [-5.55, 4.65, 14.13], [0.0, 0.0, 15.01], [0.0, 6.21, 15.01], [0.0, 3.09, 15.01], [-8.45, 4.65, 15.9], [-8.41, 1.61, 15.94], [-8.41, 7.69, 15.94], [-6.07, 6.26, 16.42], [-6.07, 3.04, 16.42], [-6.12, 0.0, 16.46], [-7.0, 4.65, 17.35], [-7.0, 1.56, 17.35], [-7.0, 7.74, 17.35], [-7.89, 0.0, 18.23], [-7.93, 3.04, 18.28], [-7.93, 6.26, 18.28], [-5.6, 7.69, 18.75], [-5.6, 1.61, 18.75], [-5.55, 4.65, 18.8], [0.0, 0.0, 19.68], [0.0, 6.21, 19.68], [0.0, 3.09, 19.68], [-8.45, 4.65, 20.57], [-8.41, 1.59, 20.58], [-8.4, 7.68, 20.62], [-6.05, 6.27, 21.1], [-6.08, 3.05, 21.07], [-6.11, 0.03, 21.11], [-7.03, 4.65, 22.02], [-7.03, 1.57, 21.99], [-6.96, 7.77, 22.0], [-7.89, 9.29, 22.88], [-8.02, 3.02, 22.88], [-7.85, 6.32, 22.98], [-5.5, 7.81, 23.41], [-5.72, 1.66, 23.45], [-5.63, 4.61, 23.48], [-0.02, 9.2, 24.25], [-9.26, 6.18, 24.37], [-9.29, 3.1, 24.38], [-8.32, 4.63, 25.16], [-8.32, 1.59, 25.27], [-8.89, 7.71, 25.4], [-6.08, 2.64, 43.52], [-6.94, 3.32, 43.1], [-7.94, 4.02, 42.62], [-7.73, 5.38, 41.79], [-8.9, 6.2, 41.0], [-6.25, 6.1, 41.58], [-0.72, 6.35, 40.64], [-5.4, 6.57, 40.85], [-1.82, 6.58, 40.24], [-4.56, 7.06, 40.16], [-3.16, 6.8, 39.23], [-7.55, 3.52, 38.31], [-8.06, 0.77, 38.32], [-7.8, 4.48, 37.61], [-7.8, 9.12, 37.62], [-8.05, 5.43, 36.92], [-7.54, 8.18, 36.91], [-7.79, 6.8, 35.96], [-9.16, 7.04, 35.01], [-6.42, 6.54, 34.99], [-0.78, 6.79, 34.32], [-5.46, 6.8, 34.32], [-1.74, 6.52, 33.63], [-4.5, 7.05, 33.63], [-3.12, 6.8, 32.68], [-7.55, 3.52, 31.72], [-8.06, 0.77, 31.73], [-7.8, 4.48, 31.03], [-7.8, 9.12, 31.03], [-8.05, 5.43, 30.33], [-7.54, 8.18, 30.33], [-7.63, 6.78, 29.41], [-8.84, 7.06, 28.27], [-6.1, 6.47, 28.77], [-0.56, 7.5, 27.91], [-4.99, 6.41, 28.32], [-1.64, 7.93, 27.51], [-3.85, 6.3, 27.91], [-2.74, 6.86, 26.75], [-6.66, 9.01, 26.41], [-6.48, 7.85, 26.06], [-6.21, 6.7, 25.77], [-1.41, 7.29, 43.52], [-2.27, 7.97, 43.1], [-3.27, 8.67, 42.62], [-3.06, 0.73, 41.79], [-4.24, 1.55, 41.0], [-1.58, 1.45, 41.58], [-5.39, 1.7, 40.64], [-0.73, 1.92, 40.85], [-6.48, 1.93, 40.24], [-9.23, 2.41, 40.16], [-7.83, 2.15, 39.23], [-2.88, 8.17, 38.31], [-3.39, 5.42, 38.32], [-3.13, 9.12, 37.61], [-3.13, 4.47, 37.62], [-3.38, 0.78, 36.92], [-2.87, 3.53, 36.91], [-3.12, 2.15, 35.96], [-4.5, 2.39, 35.01], [-1.76, 1.89, 34.99], [-5.45, 2.14, 34.32], [-0.79, 2.15, 34.32], [-6.41, 1.87, 33.63], [-9.16, 2.4, 33.63], [-7.79, 2.15, 32.68], [-2.88, 8.17, 31.72], [-3.39, 5.42, 31.73], [-3.13, 9.12, 31.03], [-3.13, 4.47, 31.03], [-3.38, 0.78, 30.33], [-2.87, 3.53, 30.33], [-2.99, 2.13, 29.39], [-4.26, 2.36, 28.29], [-1.5, 1.86, 28.67], [-5.3, 2.3, 27.7], [-0.44, 1.47, 28.25], [-6.35, 2.33, 27.07], [-8.7, 1.05, 27.88], [-7.52, 1.17, 26.66], [-1.67, 5.62, 26.19], [-1.59, 4.39, 26.11], [-1.35, 3.23, 25.9]], "largest_force_eV_per_A": 0.028}, "notes_on_the_results": {"warnings": ["The slab of SiC₂N₄ carries a field. The values are less sure for that.", "SiC₂N₄'s bare levels, and so the dipole, are those of its partly filled plane, and may be far from a real surface's. So may the line-up, where the crystals hardly bond.", "The joined cell has rearranged, moving an atom of N in SiC₂N₄ by 2.8 Å, and another search could end elsewhere.", "Alone, the slab of SiC₂N₄ has rearranged, moving an atom of N by 3.6 Å. Its bare levels are that slab's, and the work is measured against it.", "The joined cell is the search's own, and wasn't started again from the lower bare film, so it may not be the lowest. A lower one would have a higher work, and could have another line-up and dipole.", "The comparison with measurements had each search's own bare slabs and joined cell, so it doesn't test a work that is found this way."], "why_null": "Values of valence_offset_eV, conduction_offset_eV, interface_dipole_eV and alignment that aren't known to be sound are left out."}, "run_times": ["structure search with the learned potential PET-MAD and D3 (228 atoms): 1,188 s on 16 vCPUs (AMD EPYC).", "r²SCAN+rVV10 potentials and edges of a bulk crystal in our DFT code, 2 runs (14 to 18 atoms): 5 to 7 s each on 16 vCPUs (AMD EPYC).", "HSE06 band edges of a bulk crystal in our DFT code, 2 runs (14 to 18 atoms): 7 to 8 s each on 16 vCPUs (AMD EPYC).", "r²SCAN+rVV10 relaxation of a slab in our DFT code, 3 runs (84 to 228 atoms): 103 to 646 s each on 16 vCPUs (Intel Xeon).", "r²SCAN+rVV10 single point of a slab in our DFT code, 3 runs (84 to 228 atoms): 23 to 175 s each on 16 vCPUs (Intel Xeon).", "r²SCAN+rVV10 relaxation of the film that starts from the table's slab in our DFT code (84 atoms): 176 s on 16 vCPUs (Intel Xeon).", "r²SCAN+rVV10 single point of the film that starts from the table's slab in our DFT code (84 atoms): 52 s on 16 vCPUs (Intel Xeon).", "HSE06 band edges of ZnSb₂O₆, at listed points and over the zone, in our DFT code (18 atoms): 11 s on 16 vCPUs (Intel Xeon).", "HSE06 band edges of SiC₂N₄, at listed points and over the zone, in our DFT code (14 atoms): 13 s on 16 vCPUs (AMD EPYC)."]}